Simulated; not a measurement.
{"property": "local vibrational modes of a defect", "host": "monoclinic ZrO₂", "formula": "ZrO2", "defect": "N on a site of O paired with an interstitial H", "symbol": "N_O–H_i", "charge": "+2", "space_group_of_the_host": "P2_1/c", "series": ["Local modes of an interstitial H paired with another defect, in monoclinic ZrO₂", "Local modes of N_O–H_i in monoclinic ZrO₂, by charge", "Local modes of N_O–H_i(+2) across hosts"], "method": "Every value is calculated by DFT, and not measured, in the plane-wave PAW program VASP 6.6.1, and is in the meta-GGA r²SCAN unless it's under another method's name. The cell has 72 sites, on the lattice of r²SCAN in our DFT code, with one mean-value k-point, a cutoff of 500 eV and the PAW files H_GW, N_GW_new, O_GW_new and Zr_sv_GW. Its charge has a uniform background, and its forces no correction for that. Each run began with a rough one in PBEsol, from neutral atoms, whose mismatch in charge can set off a BRMIX warning there. The form and spin that it starts from were the lowest at this charge in HSE06, in a search of many sites, shapes and spins in our DFT code, on an earlier build, in which this charge is stable for some Fermi levels. That leaves out states whose carrier spreads into the host's bands. Such a search misses a lower form in about 4% of cases. r²SCAN relaxed that start, and moved each light atom (H#2 and N#1) by ±0.02 Å along three axes. The other force constants began as the perfect supercell's in r²SCAN, with guessed springs for new bonds. Those that a local mode needs were then calculated, by further moves along it, until at least 95% of it lay along calculated moves. That analysis is by our own code. To compare methods, the screened hybrid HSE06 and the GGAs PBEsol and RPBE were each set to relax the defect in that cell, and to move it there along the highest of those modes, up to three (only the highest of a degenerate set), allowing for a small change in their shape. All keep that one lattice. Each method's own would change its values. A stretch's anharmonic levels solve Schrödinger's equation on r²SCAN's curve along that mode alone. That leaves out its coupling to bends, rotation and the neighbours' own motion, which matters most for H between two atoms or in a strong hydrogen bond. There is no dispersion term, spin–orbit coupling, temperature or zero-point expansion of the lattice.", "lab_check": "For modes of H, r²SCAN passed a check against 43 measured lines, mostly stretches, in Si, Ge, III–V and II–VI compounds and oxides. Taking the anharmonic fundamental where one is given, it was 3.3% off on average and 12% at worst, and its changes between defects in one host were 15% off, with the right sign in all 61 that were over 3%. Ten of those stretches have only a harmonic value, which was 5% too high on average. With the same anharmonic shifts, HSE06 was about 4% off (mostly too high), PBEsol 6% (mostly too low) and RPBE 3%. For modes of heavier atoms, r²SCAN passed a check against 45 measured lines in semiconductors, with none in an oxide. It found no mode for one. Its harmonic values of the rest were 2.0% off on average and 9% at worst, and its changes between defects in one host were 8% off, with the right sign in 269 of the 270 that were over 3%. HSE06 was about 2% off, and PBEsol and RPBE 3 to 4% too low. Over both H and heavier atoms, 45 isotope shifts were 4.6% off. Most of the measured lines were read in abstracts, reviews and tables, and no mode in a gap of the host's bands was among them.", "known_error": "In 95 defects in oxides, nitrides and other crystals with wide gaps, a cell of about twice this size changed local modes by 0.5% on average and 2.6% at most, but for one that relaxed otherwise. A 2×2×2 k-mesh changed those of about 120 defects by 0.2% on average and 3% at most. Harder PAW files at 950 eV changed 115 defects' modes by 0.5% on average and 7% at most. Moving every atom changed three defects' by at most 0.2%. A mode near a band's edge can count as local in one cell and not in another, and one can be missed if it's weakly localised, above all in a gap, or if it lies mostly on a displaced neighbour. Under 1,000 cm⁻¹ HSE06's values, which come from its forces, are now and then rough. ", "definitions": "A local mode here lies outside the perfect crystal's phonon bands (over 1% above their top, or in a gap and 2.5% clear of them), and has at least 30% of its kinetic energy on the light atoms and their neighbours. The defect's other atoms may have modes of their own, which are given apart, and only where they were calculated and lie over 2% above the bands. The point group is that of the atoms within about 3 Å of the defect, to 0.05 Å. Modes that it makes degenerate are given as one, at their mean, since the cell's shape and its k-points can split them, and can lower the point group too. Wavenumbers are harmonic unless they're called anharmonic, and are for each element's commonest isotope. Whether a mode shows in infrared absorption or Raman scattering isn't calculated. A light atom's force constants and own wavenumbers are with every other atom held, along its three principal axes, and aren't lines of a spectrum. Its quartiles are those of the wavenumbers among which its kinetic energy along that axis is shared once all atoms move. Inside the host's bands these are rough, since they rest mostly on the perfect crystal's force constants, and are no sharp lines. A small v is a vacancy.", "structure_in_r²SCAN": {"shape": "One N lies 0.97 Å from a 3-fold site of O, with 1 H at 1.02 Å, 1 O at 1.48 Å and 2 Zr at 2.18 to 2.29 Å. One H lies between the sites, with 1 N at 1.02 Å and 3 O at 1.98 to 2.19 Å. Those two atoms are 1.02 Å apart.", "point_group": "C1", "atoms_Å": {"N#1": "0.000 0.000 0.000", "H#2": "0.557 -0.851 -0.090", "O#3": "0.104 0.626 -1.332", "Zr#4": "1.211 1.797 0.261", "Zr#5": "-1.968 -1.020 0.594", "O#6": "-0.710 -2.584 -0.012"}, "largest_force_left_eV/Å": 0.006}, "electrons_in_r²SCAN": {"net_spin_μB": 0, "least_gap_within_one_spin_at_the_k_point_eV": 4.02, "energies_of_other_net_spins_above_it_unrelaxed_eV": {"2 μB": 3.85}}, "top_of_the_host's_phonon_bands_in_r²SCAN": "806 cm⁻¹, from the force constants of a perfect cell of 144 sites. Those lack the long-range field of the longest longitudinal optical waves, which may lie higher, or in a gap. Without that field a gap among the optical bands can also close, and a mode in it then isn't listed.", "local_modes": [{"r²SCAN_wavenumber_cm⁻¹": 3391, "degeneracy": 1, "lies": "321% above the host's phonon bands", "motion": "It mainly stretches N#1–H#2.", "shares_of_its_kinetic_energy": {"H#2": 0.93, "N#1": 0.07}, "moves_for_a_longest_of_1": {"N#1": "-0.04 0.06 0.01", "H#2": "0.55 -0.83 -0.11"}, "changes_of_bonds_with_those_moves": {"N#1–H#2": 1.07}, "isotopes_in_r²SCAN": [{"change": "D in place of H at H#2", "wavenumber_cm⁻¹": 2477, "shift_cm⁻¹": -913.4, "ratio_of_H's_to_D's": 1.369}, {"change": "¹⁵N in place of ¹⁴N at N#1", "wavenumber_cm⁻¹": 3383, "shift_cm⁻¹": -7.4}], "anharmonic_in_r²SCAN": {"fundamental_cm⁻¹": 3239, "change_from_the_harmonic_%": -4.5, "first_overtone_cm⁻¹": 6322, "fundamental_with_D_cm⁻¹": 2397, "ratio_of_H's_to_D's": 1.351, "change_in_N#1–H#2_in_Å_and_energy_in_eV": ["-0.262 2.604", "-0.131 0.460", "0.000 0.000", "0.131 0.259", "0.262 0.801", "0.393 1.413"]}, "by_method_cm⁻¹": {"r²SCAN": 3391, "HSE06": 3440, "PBEsol": 3230, "RPBE": 3331}, "methods'_range_as_%_of_their_mean": 6.3}, {"r²SCAN_wavenumber_cm⁻¹": 1461, "degeneracy": 1, "lies": "81% above the host's phonon bands", "motion": "H#2 moves across its bond to N#1: a bend, or wag.", "shares_of_its_kinetic_energy": {"H#2": 0.92, "N#1": 0.04, "O#3": 0.04}, "moves_for_a_longest_of_1": {"N#1": "0.03 -0.02 -0.05", "H#2": "-0.19 -0.30 0.93"}, "isotopes_in_r²SCAN": [{"change": "D in place of H at H#2", "wavenumber_cm⁻¹": 1077, "shift_cm⁻¹": -384.3, "ratio_of_H's_to_D's": 1.357}, {"change": "¹⁵N in place of ¹⁴N at N#1", "wavenumber_cm⁻¹": 1459, "shift_cm⁻¹": -2.1}, {"change": "¹⁸O in place of ¹⁶O at O#3", "wavenumber_cm⁻¹": 1458, "shift_cm⁻¹": -2.8}], "by_method_cm⁻¹": {"r²SCAN": 1461, "HSE06": 1480, "PBEsol": 1395, "RPBE": 1414}, "methods'_range_as_%_of_their_mean": 5.9}, {"r²SCAN_wavenumber_cm⁻¹": 888, "degeneracy": 1, "lies": "10% above the host's phonon bands", "motion": "It mainly stretches O#3–N#1.", "shares_of_its_kinetic_energy": {"N#1": 0.51, "O#3": 0.42, "H#2": 0.04}, "moves_for_a_longest_of_1": {"N#1": "-0.23 -0.52 0.71", "H#2": "0.92 0.27 0.27", "O#3": "-0.03 0.32 -0.70", "O#6": "-0.02 0.05 0.00"}, "changes_of_bonds_with_those_moves": {"N#1–O#3": 1.64, "N#1–Zr#4": 0.48, "N#1–Zr#5": -0.62}, "isotopes_in_r²SCAN": [{"change": "D in place of H at H#2", "wavenumber_cm⁻¹": 883, "shift_cm⁻¹": -4.7, "ratio_of_H's_to_D's": 1.005}, {"change": "¹⁵N in place of ¹⁴N at N#1", "wavenumber_cm⁻¹": 873, "shift_cm⁻¹": -15.0}, {"change": "¹⁸O in place of ¹⁶O at O#3", "wavenumber_cm⁻¹": 867, "shift_cm⁻¹": -20.4}], "by_method_cm⁻¹": {"r²SCAN": 888, "HSE06": 955, "PBEsol": 894, "RPBE": 869}, "methods'_range_as_%_of_their_mean": 9.5}], "light_atoms_in_r²SCAN": [{"atom": "H#2", "neighbours_Å": {"N#1": 1.021}, "nearest_N_O_or_F_that_it_faces": "O#6, at 2.15 Å from it and 2.68 Å from N#1, with an angle of 110° at the H", "principal_axes": [{"axis": "-0.55 0.83 0.10", "force_constant_eV/Å²": 39.9, "own_wavenumber_cm⁻¹": 3280, "quartiles_cm⁻¹": [3390, 3390, 3390]}, {"axis": "-0.23 -0.27 0.94", "force_constant_eV/Å²": 7.31, "own_wavenumber_cm⁻¹": 1405, "quartiles_cm⁻¹": [1460, 1460, 1460]}, {"axis": "0.80 0.49 0.34", "force_constant_eV/Å²": 2.16, "own_wavenumber_cm⁻¹": 764, "quartiles_cm⁻¹": [790, 790, 790]}], "harmonic_zero_point_energy_saved_by_D_meV": 96}, {"atom": "N#1", "neighbours_Å": {"H#2": 1.021, "O#3": 1.475, "Zr#4": 2.183, "Zr#5": 2.295}, "principal_axes": [{"axis": "-0.47 0.88 0.03", "force_constant_eV/Å²": 50.2, "own_wavenumber_cm⁻¹": 987, "quartiles_cm⁻¹": [360, 410, 500]}, {"axis": "-0.54 -0.32 0.78", "force_constant_eV/Å²": 25.4, "own_wavenumber_cm⁻¹": 703, "quartiles_cm⁻¹": [280, 640, 890]}, {"axis": "0.70 0.35 0.63", "force_constant_eV/Å²": 14.2, "own_wavenumber_cm⁻¹": 526, "quartiles_cm⁻¹": [340, 550, 570]}]}], "bonds_by_method_Å": {"H#2···O#6": {"r²SCAN": 2.148, "HSE06": 2.137, "PBEsol": 2.12, "RPBE": 2.162}, "N#1–H#2": {"r²SCAN": 1.021, "HSE06": 1.019, "PBEsol": 1.038, "RPBE": 1.026}}, "host_crystal": {"primitive_cell_Å": ["5.1534 0.0000 -0.0098", "0.0000 5.2249 0.0000", "-0.8617 0.0000 5.2606"], "supercell_matrices": {"72 sites": [[-1, 1, 1], [-1, -1, 1], [1, 0, 2]]}}, "run_times": ["r²SCAN relaxation, force constants and local modes, in VASP, in the small cell (73 atoms): 4,272 s on 16 vCPUs (AMD EPYC).", "HSE06 relaxation and displacements, in VASP, in the small cell (73 atoms): 2,560 s on 32 vCPUs (AMD EPYC).", "PBEsol relaxation and displacements, in VASP, in the small cell (73 atoms): 687 s on 16 vCPUs (AMD EPYC).", "RPBE relaxation and displacements, in VASP, in the small cell (73 atoms): 535 s on 16 vCPUs (AMD EPYC).", "r²SCAN single point at another spin, in VASP, in the small cell (73 atoms): 221 s on 16 vCPUs (AMD EPYC)."]}